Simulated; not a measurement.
{"material": "I-42d CaGeN₂(001) on P-42₁m BaTe₃(001)", "family": "junctions of semiconductors and insulators", "design": {"substrate": "BaTe3", "film": "CaGeN2", "fit": 1}, "method": "One abrupt interface between two stoichiometric slabs in vacuum, at 0 K, with the film strained to the substrate. Indices are on the axes of each space group's standard setting. Each crystal was relaxed beforehand in r²SCAN+rVV10 in VASP. The learned potential PET-MAD ranked its faces and endings, and with D3 chose the arrangement, and but for magnetic metals and some other magnets set the film's thinning and inner displacements and each slab's far face, which DFT holds as they are. r²SCAN+rVV10 in our DFT code (PAW, 480 eV, dipole correction) relaxed up to 6 Å on each side of the interface, and the same atoms of each slab alone, for up to three pairs of endings. The values are those of the pair with the highest work of separation less the cost of its two cuts, which is the potential's less what the bare slabs gain in DFT. Band edges are those of the unstrained bulk crystals in HSE06, plus any spin–orbit shift from r²SCAN in VASP, lined up by the atoms' potentials in each slab's middle, and followed to the interface along any field there.", "check_against_measurements": {"summary": "The valence offsets were compared with published measurements on 103 pairs, whatever face was measured, and the conduction offsets on 40, many of them derived from measured gaps. They were 0.91 and 0.93 eV off (root mean square). Half of the valence offsets were within 0.38 eV, but 19 missed by over 1 eV, and the worst by 3.9 eV. Sorted afterwards, those with a face that is said to be made neutral by a partly filled plane, or with a warning of a field, did no better than predicting no change, and those with a gap of over 6 eV were about 1.2 eV off. The work and the dipole are unchecked. About a fifth of the library was added after this comparison: most of its magnets, ordered alloys and semimetals, every crystal of over 24 atoms, and those with Pr, Nd or a noble gas.", "properties": {"valence offset": {"bar": "missed, with a mean error in a change of 0.92 eV, against a bar of 0.35 and 1.76 for predicting no change", "least_change_taken_as_resolved": "0.95 eV"}, "conduction offset": {"bar": "missed, with a mean error in a change of 0.70 eV, against a bar of 0.35 and 1.42 for predicting no change", "least_change_taken_as_resolved": "0.95 eV"}}}, "warnings": ["Nothing tests how far the two crystals would react in time, or whether this interface could be grown. Other faces, endings or oxygen contents can give very different values."], "caution": "Some of these results are doubtful; see the notes after them.", "substrate": {"formula": "BaTe3", "space_group": "P-42_1m", "lattice_lengths_A": [7.971, 7.971, 4.426], "face": "(001)", "cells_in_the_ending": 1, "outer_planes_before_relaxing": "Te₂, Te at 1.7 Å, Ba₂ at 2.2 Å, Te at 2.7 Å (the cut goes through a plane of Te₄, and leaves it partly filled, with Te₂)", "on_the_relaxed_bare_face": "each element's outermost atom lies at a depth of 0.0 Å for Te and 2.0 Å for Ba", "hse06_gap_eV": 1.38, "r2scan_rvv10_gap_without_spin_orbit_coupling_eV": 1.07, "spin_orbit_coupling_included": true, "bare_ionisation_energy_eV": 6.11, "bare_electron_affinity_eV": 4.73}, "film": {"formula": "CaGeN2", "space_group": "I-42d", "lattice_lengths_A": [5.435, 5.435, 7.067], "face": "(001)", "cells_in_the_ending": 1, "outer_planes_before_relaxing": "N, CaGe at 0.9 Å, N₂ at 1.8 Å, CaGe at 2.7 Å (the cut goes through a plane of N₂, and leaves it partly filled, with N)", "on_the_relaxed_bare_face": "each element's outermost atom lies at a depth of 0.0 Å for N, 0.4 Å for Ca and 0.6 Å for Ge", "note": "The lattice lengths are the unstrained crystal's, and the bare levels the strained film's.", "hse06_gap_eV": 4.01, "r2scan_rvv10_gap_without_spin_orbit_coupling_eV": 3.28, "spin_orbit_coupling_included": true, "bare_ionisation_energy_eV": 5.56, "bare_electron_affinity_eV": 1.55}, "fit": "2 cells of CaGeN₂(001) on 1 of BaTe₃(001), with [1-10] along [100], in 63.5 Å² and 128 atoms; the film is strained by +3.7% and +3.7% in the plane and −4.8% along its normal", "values": {"valence_offset_eV": -0.95, "conduction_offset_eV": 1.68, "work_of_separation_J_per_m2": 1.19, "shortest_distance_across_A": 2.09, "interface_dipole_eV": -1.5, "alignment": "straddling (type I), with the lower conduction edge in BaTe₃ and the higher valence edge in BaTe₃"}, "standard_errors": {}, "definitions": {"valence_offset_eV": "The film's valence edge less the substrate's.", "conduction_offset_eV": "The film's conduction edge less the substrate's.", "work_of_separation_J_per_m2": "The energy to part the interface into two relaxed slabs, with the film still strained.", "shortest_distance_across_A": "The shortest distance between an atom of the substrate and one of the film.", "interface_dipole_eV": "How far joining raises the film's levels against the substrate's, from where a common vacuum level puts them."}, "search": ["the learned potential PET-MAD, with D3's dispersion, relaxed 32 placings, and has a work of separation of 1.16 J/m² for this one", "BaTe₃ ends, before relaxing and in one cell of its face, in Te₂, Te at 1.7 Å, Ba₂ at 2.2 Å, Te at 2.7 Å (the cut goes through a plane of Te₄, and leaves it partly filled, with Te₂)", "CaGeN₂ ends, before relaxing and in one cell of its face, in N, CaGe at 0.9 Å, N₂ at 1.8 Å, CaGe at 2.7 Å (the cut goes through a plane of N₂, and leaves it partly filled, with N)"], "other_endings": [], "bonding": "shortest distance across 2.09 Å (N–Te, the film's atom first); contacts within 1.17 times their covalent radii and 0.7 Å of both atoms' shortest: N–Te 3.1 per nm² at 2.09–2.14 Å, Ge–Te 1.6 per nm² at 2.68 Å, N–Ba 1.6 per nm² at 2.76 Å", "structure": {"cell_A": [[7.971, 0.0, 0.0], [0.0, 7.971, 0.0], [0.0, 0.0, 56.0]], "symbols": "Te Te Te Ba Ba Te Te Te Te Te Te Ba Ba Te Te Te Te Te Te Ba Ba Te Te Te Te Te Te Ba Ba Te Te Te Te Te Te Ba Ba Te Te Te N Ca Ge N N Ca Ge N N Ca Ge N N Ca Ge N N Ca Ge N N Ca Ge N N Ca Ge N N Ca Ge N N Ca Ge N N Ca Ge N N Ca Ge N N Ca Ge N N Ca Ge N N Ca Ge N N Ca Ge N N Ca Ge N N Ca Ge N N Ca Ge N N Ca Ge N N Ca Ge N N Ca Ge N N Ca Ge N", "substrate_atoms": 40, "positions_from_the_learned_potential_A": [[1.58, 5.58, 7.6], [6.37, 2.4, 7.6], [7.96, 3.99, 9.25], [7.97, 0.02, 9.68], [3.98, 4.0, 9.68], [3.99, 0.01, 10.45], [2.31, 1.67, 11.95], [5.65, 6.31, 11.94], [1.64, 5.63, 11.99], [6.32, 2.35, 11.99], [0.0, 3.99, 13.61], [0.0, 0.0, 14.15], [3.99, 3.99, 14.15], [3.99, 0.0, 14.69], [2.38, 1.6, 16.35], [5.59, 6.37, 16.35], [1.6, 5.59, 16.38], [6.37, 2.38, 16.38], [0.0, 3.99, 18.04], [0.0, 0.0, 18.57], [3.99, 3.99, 18.57], [3.99, 0.0, 19.11], [2.38, 1.6, 20.77], [5.59, 6.37, 20.77], [1.6, 5.59, 20.8], [6.37, 2.38, 20.8], [0.0, 3.99, 22.46], [0.0, 0.0, 23.0], [3.99, 3.99, 23.0], [3.99, 0.0, 23.54], [2.3, 1.59, 25.13], [5.55, 6.3, 25.21], [1.67, 5.7, 25.15], [6.34, 2.3, 25.29], [0.08, 4.07, 26.7], [7.69, 7.75, 27.52], [3.85, 3.74, 27.4], [2.29, 1.2, 29.12], [6.81, 2.7, 29.59], [3.08, 6.24, 29.37], [1.79, 6.14, 48.4], [0.92, 0.14, 48.01], [5.1, 0.66, 47.83], [6.55, 7.73, 47.1], [3.39, 0.48, 47.13], [2.93, 6.24, 46.25], [2.9, 2.1, 46.28], [1.22, 1.7, 45.57], [0.5, 6.41, 45.31], [4.94, 0.14, 44.58], [0.9, 0.12, 44.58], [2.6, 7.78, 43.78], [7.25, 0.49, 43.71], [2.94, 2.15, 42.9], [2.94, 6.14, 42.9], [1.29, 5.81, 42.06], [0.61, 2.49, 42.06], [0.95, 0.16, 41.22], [4.93, 0.16, 41.22], [6.59, 7.79, 40.38], [3.27, 0.5, 40.38], [2.94, 6.14, 39.54], [2.94, 2.15, 39.54], [1.29, 1.82, 38.69], [0.61, 6.47, 38.7], [4.93, 0.16, 37.86], [0.95, 0.16, 37.86], [2.61, 7.79, 37.02], [7.26, 0.5, 37.02], [2.94, 2.15, 36.17], [2.94, 6.14, 36.17], [1.3, 5.82, 35.29], [0.62, 2.52, 35.36], [0.93, 0.18, 34.45], [4.95, 0.13, 34.49], [6.58, 7.73, 33.63], [3.3, 0.45, 33.62], [2.91, 6.15, 32.9], [2.92, 2.13, 32.86], [1.18, 1.77, 32.25], [0.63, 6.6, 31.87], [1.25, 4.1, 31.04], [0.72, 0.37, 31.11], [6.97, 0.78, 30.47], [5.78, 2.15, 48.4], [4.91, 4.12, 48.01], [1.11, 4.65, 47.83], [2.57, 3.75, 47.1], [7.38, 4.47, 47.13], [6.92, 2.26, 46.25], [6.89, 6.09, 46.28], [5.21, 5.68, 45.57], [4.49, 2.42, 45.31], [0.95, 4.13, 44.58], [4.89, 4.1, 44.58], [6.58, 3.79, 43.78], [3.27, 4.47, 43.71], [6.93, 6.14, 42.9], [6.93, 2.15, 42.9], [5.27, 1.82, 42.06], [4.6, 6.47, 42.06], [4.93, 4.15, 41.22], [0.95, 4.15, 41.22], [2.61, 3.81, 40.38], [7.26, 4.48, 40.38], [6.93, 2.15, 39.54], [6.93, 6.14, 39.54], [5.27, 5.81, 38.69], [4.6, 2.49, 38.7], [0.95, 4.15, 37.86], [4.93, 4.15, 37.86], [6.59, 3.81, 37.02], [3.27, 4.48, 37.02], [6.93, 6.14, 36.17], [6.93, 2.15, 36.17], [5.28, 1.8, 35.31], [4.6, 6.45, 35.33], [4.95, 4.14, 34.43], [0.95, 4.15, 34.47], [2.6, 3.82, 33.62], [7.32, 4.49, 33.57], [6.9, 2.13, 32.92], [6.95, 6.12, 32.72], [5.26, 5.67, 31.97], [4.64, 2.5, 32.18], [4.86, 0.18, 31.12], [4.8, 4.04, 31.16], [3.38, 4.22, 30.09]], "relaxed_positions_A": [[1.58, 5.58, 7.6], [6.37, 2.4, 7.6], [7.96, 3.99, 9.25], [7.97, 0.02, 9.68], [3.98, 4.0, 9.68], [3.99, 0.01, 10.45], [2.31, 1.67, 11.95], [5.65, 6.31, 11.94], [1.64, 5.63, 11.99], [6.32, 2.35, 11.99], [0.0, 3.99, 13.61], [0.0, 0.0, 14.15], [3.99, 3.99, 14.15], [3.99, 0.0, 14.69], [2.38, 1.6, 16.35], [5.59, 6.37, 16.35], [1.6, 5.59, 16.38], [6.37, 2.38, 16.38], [0.0, 3.99, 18.04], [0.0, 0.0, 18.57], [3.99, 3.99, 18.57], [3.99, 0.0, 19.11], [2.38, 1.6, 20.77], [5.59, 6.37, 20.77], [1.6, 5.59, 20.8], [6.37, 2.38, 20.8], [0.0, 3.99, 22.46], [0.0, 0.0, 23.0], [3.99, 3.99, 23.0], [3.99, 0.0, 23.54], [2.34, 1.57, 25.14], [5.54, 6.32, 25.2], [1.64, 5.67, 25.18], [6.36, 2.32, 25.32], [0.1, 4.04, 26.77], [7.76, 7.78, 27.51], [3.88, 3.75, 27.46], [2.35, 1.2, 29.15], [6.81, 2.72, 29.62], [3.08, 6.22, 29.42], [1.79, 6.14, 48.42], [0.92, 0.14, 48.02], [5.1, 0.66, 47.84], [6.55, 7.73, 47.11], [3.4, 0.48, 47.14], [2.93, 6.24, 46.26], [2.91, 2.1, 46.3], [1.22, 1.7, 45.58], [0.5, 6.41, 45.32], [4.94, 0.14, 44.6], [0.91, 0.12, 44.6], [2.6, 7.78, 43.8], [7.26, 0.49, 43.72], [2.94, 2.15, 42.91], [2.94, 6.14, 42.91], [1.29, 5.81, 42.07], [0.62, 2.49, 42.07], [0.95, 0.16, 41.23], [4.94, 0.16, 41.23], [6.6, 7.8, 40.39], [3.28, 0.5, 40.39], [2.94, 6.14, 39.55], [2.94, 2.15, 39.55], [1.29, 1.82, 38.71], [0.62, 6.47, 38.71], [4.94, 0.16, 37.87], [0.95, 0.16, 37.87], [2.61, 7.8, 37.03], [7.26, 0.5, 37.03], [2.94, 2.15, 36.19], [2.94, 6.14, 36.19], [1.3, 5.82, 35.31], [0.62, 2.52, 35.37], [0.93, 0.18, 34.43], [4.95, 0.13, 34.5], [6.57, 7.74, 33.63], [3.3, 0.45, 33.63], [2.91, 6.15, 32.88], [2.93, 2.12, 32.86], [1.18, 1.77, 32.26], [0.63, 6.62, 31.89], [1.25, 4.08, 31.09], [0.71, 0.38, 31.11], [6.97, 0.81, 30.45], [5.78, 2.15, 48.42], [4.91, 4.12, 48.02], [1.11, 4.65, 47.84], [2.57, 3.75, 47.11], [7.38, 4.47, 47.14], [6.92, 2.26, 46.26], [6.89, 6.09, 46.3], [5.21, 5.68, 45.58], [4.49, 2.42, 45.32], [0.96, 4.13, 44.6], [4.89, 4.11, 44.6], [6.58, 3.79, 43.8], [3.27, 4.47, 43.72], [6.93, 6.14, 42.91], [6.93, 2.15, 42.91], [5.27, 1.82, 42.07], [4.6, 6.47, 42.07], [4.94, 4.15, 41.23], [0.95, 4.15, 41.23], [2.61, 3.81, 40.39], [7.26, 4.48, 40.39], [6.93, 2.15, 39.55], [6.93, 6.14, 39.55], [5.27, 5.81, 38.71], [4.6, 2.49, 38.71], [0.95, 4.15, 37.87], [4.94, 4.15, 37.87], [6.6, 3.81, 37.03], [3.28, 4.48, 37.03], [6.93, 6.14, 36.19], [6.93, 2.15, 36.19], [5.28, 1.8, 35.33], [4.6, 6.46, 35.34], [4.95, 4.14, 34.43], [0.95, 4.15, 34.48], [2.59, 3.83, 33.61], [7.32, 4.5, 33.58], [6.9, 2.13, 32.93], [6.95, 6.13, 32.72], [5.26, 5.67, 31.99], [4.65, 2.5, 32.2], [4.88, 0.16, 31.16], [4.81, 4.04, 31.18], [3.37, 4.22, 30.13]], "largest_force_eV_per_A": 0.017}, "notes_on_the_results": {"warnings": ["BaTe₃'s bare levels, and so the dipole, are those of its partly filled plane, and may be far from a real surface's. So may the line-up, where the crystals hardly bond.", "In the slab of CaGeN₂, the elements' potentials have shifted from the bulk's by amounts that differ by 0.30 eV, and their mean places its edges.", "CaGeN₂'s bare levels, and so the dipole, are those of its partly filled plane, and may be far from a real surface's. So may the line-up, where the crystals hardly bond.", "The joined cell has rearranged, moving an atom of Te in BaTe₃ by 3.7 Å, and another search could end elsewhere.", "The crystals have begun to react or mix, and the values include that. These atoms have lost at least half of their shortest bonds to their own crystal, and are bonded to the other: 1 Te of BaTe₃ (from Te to Ge)."]}, "run_times": ["structure search with the learned potential PET-MAD and D3 (128 atoms): 395 s on 16 vCPUs (AMD EPYC).", "r²SCAN+rVV10 potentials and edges of a bulk crystal in our DFT code, 2 runs (8 atoms): 5 to 6 s each on 16 vCPUs (AMD EPYC).", "HSE06 band edges of a bulk crystal in our DFT code, 2 runs (8 atoms): 9 to 32 s each on 16 vCPUs (Intel Xeon).", "r²SCAN+rVV10 relaxation of a slab in our DFT code, 3 runs (40 to 128 atoms): 71 to 369 s each on 16 vCPUs (Intel Xeon).", "r²SCAN+rVV10 single point of a slab in our DFT code, 3 runs (40 to 128 atoms): 62 to 581 s each on 16 vCPUs (Intel Xeon)."]}